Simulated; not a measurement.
{"title": "Diffusion of Zn through Ni₂Si, as an interstitial", "series": ["Guests in Ni₂Si, between the sites", "Zn in silicides, between the sites"], "method": "Plane-wave PAW DFT in our DFT code, in a neutral periodic cell of the ideal crystal, of fixed size, at 0 K, with no zero-point energy or spin–orbit coupling. The learned potential PET-OMat-S 1.0 proposed starting structures, and gives none of the values. r²SCAN relaxed them with quicker settings: a 2×2×2 k-mesh, a smearing of 0.2 eV, coarser grids, larger cores for a host's late metals, and plane waves that fade out around 390 eV. r²SCAN's energies are single points at those structures, on a 7×7×6 mesh (interpolated from a coarser one) with that cutoff at 510 eV and a search for lower electronic and magnetic states, and are extrapolated from a smearing of 0.1 eV to none. PBEsol, RPBE and optB86b-vdW gave single points on the coarse mesh, with spin only where r²SCAN has moments and with those structures stretched to each one's own lattice, and take r²SCAN's correction for the mesh. As a second code, VASP repeated r²SCAN's single points on the coarse mesh, at 600 eV and with its own PAW datasets, and takes the same correction. It's left out where its run seems to have lost the guest's moment, or didn't converge.", "search": "The potential found 26 forms and tried 102 paths between them. r²SCAN then made 38 relaxations, screened the saddles that could matter by single points, and made 36 climbing-image elastic bands, from bent starts. No saddle's vibrations were calculated. The search lets the guest push out a host atom that stays near, but adds no other defect to the ideal crystal. This is diffusion through the perfect lattice, while in a real film grain boundaries are often much faster.", "definitions": "The migration barrier is the highest saddle of the lowest path found on which the guest can travel without end, over the defect's lowest form. The highest saddle over the guest's own element is the solution energy plus the barrier. The guest comes from hexagonal close-packed Zn. A relaxation volume is by how much the defect would swell the crystal at a fixed shape (which the bulk modulus also assumes), and directions are on the conventional cell's three axes.", "known_errors": "Interstitials' barriers in compounds haven't been checked against measurements. In tests, a final mesh 1.6 times as dense moved 9 barriers by 0.01 eV on average (0.4% of their size, and 0.03 eV at most), and 21 vacancies' formation energies by 0.03 eV on average (1.4% of their size, and 0.13 eV at most). Cells of twice the size moved 14 barriers by 0.09 eV on average (3.0% of their size, and 0.39 eV at most), and 12 vacancies' formation energies by 0.07 eV on average (2.3% of their size, and 0.29 eV at most). VASP in our DFT code's place moved 7 barriers by 0.01 eV on average (0.3% of their size, and 0.02 eV at most), and 4 vacancies' formation energies by 0.01 eV on average (0.3% of their size, and 0.02 eV at most). The search can miss a lower path or form. Of 53 routes that a test searched again, twice as hard and with other potentials, 4 ended with a saddle or a resting form over 0.1 eV lower, and 2 with one that much higher, by up to 23% of the barrier. ", "host": {"name": "Ni₂Si", "structure": "Co₂Si type", "space_group": "Pnma (62)", "r²SCAN lattice constants, Å": [4.93, 3.698, 7.01], "r²SCAN bulk modulus, GPa": 219, "supercell": "96 sites, at least 10.19 Å from their images", "formation energy, eV per atom": {"r²SCAN": -0.53, "PBEsol": -0.62, "RPBE": -0.51, "optB86b-vdW": -0.54, "r²SCAN in VASP": -0.52}, "r²SCAN mean Bader charges, e": {"Ni": -0.28, "Si": 0.56}, "r²SCAN chemical potentials, in eV from the pure elements'": {"Ni-rich": {"Ni": 0.0, "Si": -1.58}, "Si-rich": {"Ni": -0.79, "Si": 0.0}}}, "values": {"migration barrier, eV": {"r²SCAN": 0.84, "PBEsol": 0.89, "RPBE": 0.75, "optB86b-vdW": 0.76, "r²SCAN in VASP": 0.84}, "solution energy, eV": {"r²SCAN": 3.81, "PBEsol": 3.81, "RPBE": 3.48, "optB86b-vdW": 3.63, "r²SCAN in VASP": 3.83}, "highest saddle over the guest's own element, eV": {"r²SCAN": 4.65, "PBEsol": 4.7, "RPBE": 4.23, "optB86b-vdW": 4.39, "r²SCAN in VASP": 4.67}, "directions": "That barrier is for travel along [0 1 0] or any equivalent.", "migration barrier in all three dimensions, eV": {"r²SCAN": 1.15, "PBEsol": 1.17, "RPBE": 1.04, "optB86b-vdW": 1.06, "r²SCAN in VASP": 1.16}, "with the guest never resting on a host atom's site": {"lowest such form over the lowest of all, eV": {"r²SCAN": 0.62, "PBEsol": 0.6, "RPBE": 0.58, "optB86b-vdW": 0.56, "r²SCAN in VASP": 0.62}, "migration barrier from that form, eV": {"r²SCAN": 0.55, "PBEsol": 0.6, "RPBE": 0.48, "optB86b-vdW": 0.51, "r²SCAN in VASP": 0.56}}, "agreement": "r²SCAN, PBEsol, RPBE and optB86b-vdW put the migration barrier from 0.75 to 0.89 eV, a spread of 17% of r²SCAN's value."}, "rates": {"about": "Each is log₁₀ of a rate in s⁻¹, as ν exp(−E/kT) with that functional's energy. ν is 2.3 THz, the frequency in a sine-shaped well of the limiting hop's r²SCAN height, length and mass. That leaves out the entropy and the number of equivalent hops, which can add two or more decades, and an error of 0.1 eV is 0.75 decades at 400 °C.", "one interstitial's passages over the highest saddle": {"100 °C": {"r²SCAN": 1.1, "PBEsol": 0.4, "RPBE": 2.2, "optB86b-vdW": 2.1}, "400 °C": {"r²SCAN": 6.1, "PBEsol": 5.7, "RPBE": 6.8, "optB86b-vdW": 6.7}, "800 °C": {"r²SCAN": 8.4, "PBEsol": 8.2, "RPBE": 8.8, "optB86b-vdW": 8.8}}}, "the lowest form, in r²SCAN": {"form": "The guest is on a site of Si, 0.05 Å from its centre. Empty or shared site: Ni (3.3 Å from the guest). An atom of Si (2.5 Å from the guest) lies off the sites, 2.06 Å from an atom of Ni. An atom of Ni (4.3 Å from the guest) lies off the sites, 2.06 Å from an atom of Si.", "guest's nearest atoms' distances, Å": {"Ni": [2.35, 2.4, 2.4, 2.41, 2.41, 2.54, 2.58, 2.58, 2.59, 2.65], "Si": [2.53, 3.03]}, "guest's Bader charge, e": 0.34, "guest's Bader volume, Å³": 10.2, "guest's moment, μB": 0.0, "relaxation volume, Å³": 20.0, "atoms around the guest (x y z from it, Å)": "Ni -0.21 0.00 -2.34; Ni -1.29 -1.91 -0.67; Ni -1.29 1.91 -0.67; Ni 0.54 1.96 1.29; Ni 0.54 -1.96 1.29; Si 1.52 0.00 2.02; Ni -0.77 0.00 2.42; Ni 1.21 -1.91 -1.24; Ni 1.21 1.91 -1.24; Ni 2.58 0.00 0.15; Ni -2.62 0.00 0.39; Si 2.25 0.00 -2.03; Si -2.45 0.00 -1.88; Si -2.00 1.83 1.60; Si -2.00 -1.83 1.60"}, "the highest saddle, in r²SCAN": {"on a hop in which": "the guest moves 2.16 Å, an atom of Ni moves 1.74 Å, an atom of Ni moves 1.58 Å and an atom of Ni moves 1.04 Å", "guest's nearest atoms' distances, Å": {"Ni": [2.14, 2.21, 2.24, 2.54, 2.7, 2.71], "Si": [2.18, 2.34, 2.6]}, "guest's Bader charge, e": 0.07, "guest's Bader volume, Å³": 10.4, "guest's moment, μB": 0.0, "relaxation volume, Å³": 20.9, "atoms around the guest (x y z from it, Å)": "Ni -1.80 0.99 0.61; Si 2.00 0.80 0.39; Ni 0.05 -1.58 -1.54; Ni 0.92 -1.32 1.56; Si -1.29 0.64 -1.85; Ni 1.42 0.62 -2.01; Si -1.57 -1.09 1.77; Ni -0.04 2.47 -1.10; Ni -2.41 -1.13 -0.51; Ni 2.49 -1.23 -0.48; Ni 0.65 2.41 1.32; Ni -0.41 0.66 2.92; Ni -0.98 -2.95 0.56; Si 1.27 -3.07 0.11; Ni 2.13 0.68 2.60"}, "path": {"about": "Energies here are r²SCAN's with the quicker settings, over form A, which is the lowest with the final ones. These hops can be repeated without end, and each round advances the guest by 3.7 Å along [0 1 0] on average.", "forms": {"A": {"energy, eV": 0.0, "form": "The guest is on a site of Si, 0.05 Å from its centre. Empty or shared site: Ni (3.3 Å from the guest). An atom of Si (2.5 Å from the guest) lies off the sites, 2.06 Å from an atom of Ni. An atom of Ni (4.3 Å from the guest) lies off the sites, 2.06 Å from an atom of Si."}, "B": {"energy, eV": 0.08, "form": "The guest is on a site of Ni, 0.56 Å from its centre. Empty or shared site: Ni (3.1 Å from the guest). An atom of Ni (2.1 Å from the guest) lies off the sites, 2.06 Å from an atom of Si. An atom of Ni (3.8 Å from the guest) lies off the sites, 2.09 Å from an atom of Si."}, "C": {"energy, eV": 0.37, "form": "The guest is on a site of Ni, 0.49 Å from its centre. Empty or shared site: Ni (3.1 Å from the guest). An atom of Ni (2.2 Å from the guest) lies off the sites, 2.07 Å from an atom of Si. An atom of Ni (3.8 Å from the guest) lies off the sites, 2.15 Å from an atom of Ni."}}, "hops": [{"from": "B", "to": "C", "in which": "the guest moves 2.16 Å, an atom of Ni moves 1.74 Å, an atom of Ni moves 1.58 Å and an atom of Ni moves 1.04 Å", "top, eV": 0.84}, {"from": "C", "to": "B", "in which": "the guest moves 2.16 Å, an atom of Ni moves 1.74 Å, an atom of Ni moves 1.58 Å and an atom of Ni moves 1.04 Å", "top, eV": 0.84}]}, "run_times": ["r²SCAN relaxation of the perfect supercell, in our DFT code (96 atoms): 31 s on 16 vCPUs (AMD EPYC).", "r²SCAN single points at the full cutoff, on the fine mesh with a search for lower electronic states, and on the coarse mesh, in our DFT code, 13 runs (96 to 97 atoms): 29 to 35 s each on one H100.", "single points in PBEsol, RPBE, optB86b-vdW, in our DFT code, 2 runs (96 to 97 atoms): 16 to 52 s each on one H100.", "relaxations of a reference crystal or molecule in each functional, in our DFT code, 8 runs (1 to 12 atoms): 6 to 52 s each on 8 vCPUs (AMD EPYC).", "a search for forms and paths with the learned potential PET-OMat-S 1.0, which only proposes structures (97 atoms): 1,942 s on 8 vCPUs (AMD EPYC).", "a stretch of the search for the lowest path, which is many r²SCAN relaxations and elastic bands, in our DFT code (97 atoms): 549 s on one H100."]}